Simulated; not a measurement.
{"formula": "Y2MnGa10", "space_group": "I4/mmm", "property": "magnetic ground state among collinear orders", "method": {"name": "r²SCAN", "program": "dft", "known_error": "On metals of V to Ni other than oxides and halides in our tests, it told rightly whether a magnet has a net moment or is an antiferromagnet in 82 of 96, made strong magnets' net moments 14% too large on average, and gave moments to 13 of 22 that have no magnetic order. Its competing phases and elements may have used any of our builds. Put on one zero, their energies agreed within 0.13 meV per atom in nine of ten, but about one magnetic run in fifty ended in another state."}, "notes": ["The moments are spins alone, and a site's is that within a sphere whose radius is about 0.4 of its atom's shortest bond.", "A label such as Ga4 counts that element's sites, in the structure's order.", "Moments that are too large can reverse the polarisation's sign, as they do in iron.", "In our tests r²SCAN made most magnetic metals' net moments too large, a few by over half. A weak moment can be several times too large, and even a large one may not be real."], "caution": "Some of these results are doubtful; see the notes after them.", "values": {"magnetic_order": "ferromagnetic", "kind_of_order_is_decided_in_this_method": false, "net_moment_μB_per_formula_unit": 2.41, "magnetisation_T": 0.12, "site_moments_μB": {"Y": -0.07, "Mn": 2.89, "Ga4": -0.04}, "spin_polarisation_at_fermi_level_percent": -39, "list_of_orders": [{"order": "parallel spins", "energy_meV_per_magnetic_atom": 0}, {"order": "spins opposed in none of the Mn–Mn pairs at 4.19 Å and all at 14.08 Å", "energy_meV_per_magnetic_atom": 0.2}, {"order": "spins opposed in 1/4 of the Mn–Mn pairs at 4.19 Å and 1/4 at 14.08 Å", "energy_meV_per_magnetic_atom": 31}, {"order": "spins opposed in half of the Mn–Mn pairs at 4.19 Å and half at 14.08 Å", "energy_meV_per_magnetic_atom": 44}, {"order": "spins opposed in all of the Mn–Mn pairs at 4.19 Å and half at 14.08 Å", "energy_meV_per_magnetic_atom": 67}]}, "structure": {"cell": {"a": 4.192, "c": 27.532}, "sites": [["Y", "4e", 0, 0, 0.14], ["Mn", "2a", 0, 0, 0], ["Ga", "4d", 0, 0.5, 0.25], ["Ga", "4e", 0, 0, 0.3037], ["Ga", "4e", 0, 0, 0.3907], ["Ga", "8g", 0, 0.5, 0.0522]], "relaxed_in": "r²SCAN", "starting_structure": "a guess, made by putting other elements into a known structure and scaling its cell"}, "ground_state": {"method": "r²SCAN", "program": "dft", "energy_above_hull_meV_per_atom": 71}, "notes_on_the_results": {"notes": ["By their coarse meshes of k-points, the list's energies can be several meV off.", "The polarisation is averaged over about 0.1 eV, and is negative since it favours the minority spin.", "The magnetic order is undecided, since the lowest states are too close to rank with confidence. One of them has opposed spins and no net moment, and the values are for another.", "This is the lowest state found from six collinear starts. The list's distances and energies, per Mn, are from rougher runs with fewer k-points, on the structure relaxed from parallel spins. With the two compared states relaxed and with the full k-points, the best other state lies 2.6 meV per Mn higher. The list leaves out the state without moments, which lies at +1252."]}}